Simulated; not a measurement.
{"material": "Fm-3m Rh(110) on F-43m BAs(110)", "family": "metals on semiconductors and insulators", "design": {"substrate": "BAs", "film": "Rh", "fit": 1}, "method": "One abrupt interface between two stoichiometric slabs in vacuum, at 0 K, with the film strained to the substrate. Indices are on the axes of each space group's standard setting. Each crystal was relaxed beforehand in r²SCAN+rVV10 in VASP. The learned potential PET-MAD ranked its faces and endings, and with D3 chose the arrangement, and but for magnetic metals and some other magnets set the film's thinning and inner displacements and each slab's far face, which DFT holds as they are. r²SCAN+rVV10 in our DFT code (PAW, 480 eV, dipole correction) relaxed up to 6 Å on each side of the interface, and the same atoms of each slab alone, for up to three pairs of endings. The values are those of the pair with the highest work of separation less the cost of its two cuts, which is the potential's less what the bare slabs gain in DFT. Band edges are those of the unstrained bulk crystals in HSE06, plus any spin–orbit shift from r²SCAN in VASP, lined up by the atoms' potentials in each slab's middle, and followed to the interface along any field there.", "check_against_measurements": {"summary": "The barriers were compared with published measurements on 249 pairs, whatever face was measured and with a pair's two barriers related by its measured gap, and were 0.45 eV off for electrons and 0.53 for holes (root mean square), with the largest misses on wide gaps. Their differences between two substrates under one metal beat predicting none, though for electrons only narrowly without the gaps of over 5 eV, but those between two metals on one substrate didn't: they were 0.44 eV off against 0.38, though 70% of those measured at 0.2 eV or more had the right sign. The works were compared with those of 62 pairs, mostly from liquid drops on ceramics or glass and then raised by 28% (the median by which the solid metals' calculated surface energies exceed their liquids' measured surface tensions), and were 0.76 J/m² too high on average, most of all on nitrides, SiC and diamond, and their differences were worse than predicting none (1.04 against 0.54 J/m²). The dipole is unchecked. Where two metals' barriers were calculated to differ by 0.65 eV or more, the measured difference was typically a third of that, so a ranking of metals is the calculation's, and may not hold in real contacts. The 25 electron barriers that were calculated at 0.6 eV or less, with 1.5 eV or more for holes, were 0.5 eV too low on average. About a fifth of the library was added after this comparison: most of its magnets, ordered alloys and semimetals, every crystal of over 24 atoms, and those with Pr, Nd or a noble gas. Eleven electron barriers with those metals, seven of them Cr's, were then 0.77 eV off, or 0.43 without Cr on BN, which was 2.2 eV too low. Three more were stopped unfinished.", "properties": {"electron barrier": {"bar": "missed, with an error in a change of substrate of 0.63 eV, against a bar of 0.40 and 1.31 for predicting no change", "least_change_taken_as_resolved": "0.65 eV"}, "hole barrier": {"bar": "missed, with an error in a change of substrate of 0.80 eV, against a bar of 0.40 and 1.71 for predicting no change", "least_change_taken_as_resolved": "0.8 eV"}}, "failed": {"a barrier's change between two metals on one substrate": "an error of 0.44 eV, against a bar of 0.40 and 0.38 for predicting no change", "work of separation": "an error in a change of 1.04 J/m², against a bar of 0.45 and 0.54 for predicting no change"}}, "known_limit": "Against measurements of liquid metals on crystals with a gap, this method's works of separation did worse than predicting no change. They are those of ideal, clean faces, and can be many times the measured ones, above all on diamond, SiC and nitrides. Our DFT code often warns that a k-mesh, which is shifted off Γ, lacks the crystal's symmetry. For 107 bulk crystals with that warning, the HSE06 gaps were within 0.1 eV of VASP's. Its effect on the slabs is untested.", "warnings": ["Nothing tests how far the two crystals would react in time, or whether this interface could be grown. Other faces, endings or oxygen contents can give very different values."], "caution": "Some of these results are doubtful; see the notes after them.", "substrate": {"formula": "BAs", "space_group": "F-43m", "lattice_lengths_A": [4.78, 4.78, 4.78], "face": "(110)", "cells_in_the_ending": 1, "outer_planes_before_relaxing": "BAs, BAs at 1.7 Å", "on_the_relaxed_bare_face": "each element's outermost atom lies at a depth of 0.0 Å for As and 0.5 Å for B", "hse06_gap_eV": 1.75, "r2scan_rvv10_gap_without_spin_orbit_coupling_eV": 1.34, "spin_orbit_coupling_included": true, "bare_ionisation_energy_eV": 5.45, "bare_electron_affinity_eV": 3.69}, "film": {"formula": "Rh", "space_group": "Fm-3m", "lattice_lengths_A": [3.795, 3.795, 3.795], "face": "(110)", "cells_in_the_ending": 1, "outer_planes_before_relaxing": "Rh, Rh at 1.3 Å, Rh at 2.7 Å", "note": "The lattice lengths are the unstrained crystal's, and the bare levels the strained film's.", "bare_work_function_eV": 4.51}, "fit": "3 cells of Rh(110) on 2 of BAs(110), with [1-1-2] along [001], in 32.3 Å² and 83 atoms; the film is strained by +2.9% and +2.9% in the plane and −1.3% along its normal", "values": {"electron_barrier_eV": 1.46, "hole_barrier_eV": 0.3, "work_of_separation_J_per_m2": 3.91, "shortest_distance_across_A": 2.06, "interface_dipole_eV": -0.64}, "standard_errors": {}, "definitions": {"electron_barrier_eV": "The substrate's conduction edge less the Fermi level.", "hole_barrier_eV": "The Fermi level less the substrate's valence edge.", "work_of_separation_J_per_m2": "The energy to part the interface into two relaxed slabs, with the film still strained.", "shortest_distance_across_A": "The shortest distance between an atom of the substrate and one of the film.", "interface_dipole_eV": "How far joining raises the film's levels against the substrate's, from where a common vacuum level puts them."}, "search": ["the learned potential PET-MAD, with D3's dispersion, relaxed 32 placings, and has a work of separation of 3.91 J/m² for this one", "BAs ends, before relaxing and in one cell of its face, in BAs, BAs at 1.7 Å"], "other_endings": [], "bonding": "shortest distance across 2.06 Å (Rh–B, the film's atom first); contacts within 1.17 times their covalent radii and 0.7 Å of both atoms' shortest: Rh–B 15.5 per nm² at 2.06–2.26 Å, Rh–As 21.7 per nm² at 2.33–2.73 Å", "structure": {"cell_A": [[0.0, 4.78, 0.0], [-6.761, 0.0, 0.0], [0.0, 0.0, 48.0]], "symbols": "B As B As B As B As B As B As B As B As B As B As B As B As B As B As B As B As B As B As B As B As B As B As B As B As B As B As B As B As Rh Rh Rh Rh Rh Rh Rh Rh Rh Rh Rh Rh Rh Rh Rh Rh Rh Rh Rh Rh Rh Rh Rh Rh Rh Rh Rh", "substrate_atoms": 56, "positions_from_the_learned_potential_A": [[-1.69, 2.12, 7.55], [-3.38, 1.12, 7.02], [-3.38, 4.78, 8.84], [-1.69, 3.61, 8.86], [-1.69, 2.38, 10.56], [-3.38, 1.19, 10.55], [-3.38, 0.0, 12.24], [-1.69, 3.59, 12.24], [-1.69, 2.39, 13.93], [-3.38, 1.2, 13.93], [-3.38, 0.0, 15.62], [-1.69, 3.59, 15.62], [-1.69, 2.39, 17.31], [-3.38, 1.2, 17.31], [-3.38, 4.78, 19.0], [-1.69, 3.59, 19.0], [-1.69, 2.39, 20.69], [-3.38, 1.2, 20.69], [-3.38, 0.0, 22.38], [-1.69, 3.59, 22.38], [-1.69, 2.39, 24.07], [-3.38, 1.2, 24.07], [-3.38, 0.01, 25.81], [-1.71, 3.61, 25.69], [-1.68, 2.39, 27.29], [-3.34, 1.21, 27.56], [-3.41, 0.55, 29.62], [-1.44, 3.47, 28.98], [-5.07, 2.12, 7.55], [-0.0, 1.12, 7.02], [-0.0, 4.78, 8.84], [-5.07, 3.61, 8.86], [-5.07, 2.38, 10.56], [-6.76, 1.19, 10.55], [0.0, 0.0, 12.24], [-5.07, 3.59, 12.24], [-5.07, 2.39, 13.93], [0.0, 1.2, 13.93], [0.0, 0.0, 15.62], [-5.07, 3.59, 15.62], [-5.07, 2.39, 17.31], [0.0, 1.2, 17.31], [0.0, 4.78, 19.0], [-5.07, 3.59, 19.0], [-5.07, 2.39, 20.69], [0.0, 1.2, 20.69], [0.0, 0.0, 22.38], [-5.07, 3.59, 22.38], [-5.07, 2.39, 24.07], [0.0, 1.2, 24.07], [-6.76, 4.74, 25.7], [-5.06, 3.59, 25.79], [-5.09, 2.32, 27.42], [-0.02, 1.17, 27.31], [-0.24, 0.33, 29.14], [-5.29, 2.84, 29.47], [-0.81, 1.85, 40.98], [-0.81, 4.24, 39.83], [-3.06, 3.45, 38.47], [-0.81, 4.24, 37.12], [-0.81, 1.85, 35.84], [-0.81, 4.24, 34.52], [-0.84, 1.85, 33.2], [-0.83, 4.25, 31.94], [-0.69, 1.84, 30.54], [-3.06, 3.44, 40.98], [-3.06, 1.06, 39.83], [-5.32, 0.26, 38.47], [-3.06, 1.05, 37.12], [-3.06, 3.44, 35.84], [-3.07, 1.05, 34.5], [-3.07, 3.41, 33.17], [-3.0, 1.04, 31.71], [-3.16, 3.46, 30.53], [-5.31, 0.25, 40.98], [-5.32, 2.65, 39.83], [-0.81, 1.86, 38.47], [-5.32, 2.65, 37.12], [-5.32, 0.26, 35.84], [-5.31, 2.65, 34.55], [-5.31, 0.28, 33.17], [-5.33, 2.67, 31.98], [-5.31, 0.3, 30.42]], "relaxed_positions_A": [[-1.69, 2.12, 7.55], [-3.38, 1.12, 7.02], [-3.38, 4.78, 8.84], [-1.69, 3.61, 8.86], [-1.69, 2.38, 10.56], [-3.38, 1.19, 10.55], [-3.38, 0.0, 12.24], [-1.69, 3.59, 12.24], [-1.69, 2.39, 13.93], [-3.38, 1.2, 13.93], [-3.38, 0.0, 15.62], [-1.69, 3.59, 15.62], [-1.69, 2.39, 17.31], [-3.38, 1.2, 17.31], [-3.38, 4.78, 19.0], [-1.69, 3.59, 19.0], [-1.69, 2.39, 20.69], [-3.38, 1.2, 20.69], [-3.38, 0.0, 22.38], [-1.69, 3.59, 22.38], [-1.69, 2.39, 24.07], [-3.38, 1.2, 24.07], [-3.38, 0.01, 25.8], [-1.7, 3.6, 25.71], [-1.67, 2.4, 27.31], [-3.34, 1.21, 27.55], [-3.43, 0.54, 29.62], [-1.42, 3.48, 29.02], [-5.07, 2.12, 7.55], [-0.0, 1.12, 7.02], [-0.0, 4.78, 8.84], [-5.07, 3.61, 8.86], [-5.07, 2.38, 10.56], [-6.76, 1.19, 10.55], [0.0, 0.0, 12.24], [-5.07, 3.59, 12.24], [-5.07, 2.39, 13.93], [0.0, 1.2, 13.93], [0.0, 0.0, 15.62], [-5.07, 3.59, 15.62], [-5.07, 2.39, 17.31], [0.0, 1.2, 17.31], [0.0, 4.78, 19.0], [-5.07, 3.59, 19.0], [-5.07, 2.39, 20.69], [0.0, 1.2, 20.69], [0.0, 0.0, 22.38], [-5.07, 3.59, 22.38], [-5.07, 2.39, 24.07], [0.0, 1.2, 24.07], [-6.76, 4.75, 25.71], [-5.06, 3.59, 25.8], [-5.09, 2.33, 27.44], [-0.01, 1.18, 27.33], [-0.21, 0.33, 29.17], [-5.25, 2.86, 29.48], [-0.81, 1.86, 41.02], [-0.81, 4.25, 39.87], [-3.07, 3.46, 38.51], [-0.82, 4.25, 37.16], [-0.81, 1.86, 35.88], [-0.82, 4.25, 34.57], [-0.83, 1.86, 33.23], [-0.84, 4.25, 31.97], [-0.69, 1.84, 30.59], [-3.06, 3.45, 41.02], [-3.07, 1.06, 39.87], [-5.32, 0.27, 38.51], [-3.07, 1.06, 37.16], [-3.07, 3.45, 35.88], [-3.08, 1.06, 34.55], [-3.09, 3.43, 33.22], [-2.99, 1.06, 31.78], [-3.14, 3.49, 30.6], [-5.32, 0.26, 41.02], [-5.32, 2.66, 39.87], [-0.81, 1.86, 38.51], [-5.32, 2.66, 37.16], [-5.32, 0.27, 35.88], [-5.31, 2.66, 34.58], [-5.32, 0.29, 33.22], [-5.35, 2.68, 32.0], [-5.3, 0.31, 30.46]], "largest_force_eV_per_A": 0.022}, "notes_on_the_results": {"warnings": ["Alone, the slab of BAs has states deep in its gap, as a face that isn't fully reconstructed does. Its bare levels, the dipole and the work may therefore be far from a real surface's, and so may the line-up where the crystals hardly bond.", "The crystals have begun to react or mix, and the values include that. These atoms have lost at least half of their shortest bonds to their own crystal, and are bonded to the other: 1 B of BAs (from As to Rh) and 1 As of BAs (from B to Rh)."]}, "run_times": ["structure search with the learned potential PET-MAD and D3 (83 atoms): 172 s on 16 vCPUs (AMD EPYC).", "r²SCAN+rVV10 potentials and edges of a bulk crystal in our DFT code (2 atoms): 4 s on 16 vCPUs (AMD EPYC).", "HSE06 band edges of a bulk crystal in our DFT code (2 atoms): 8 s on 16 vCPUs (Intel Xeon).", "r²SCAN+rVV10 relaxation of a slab in our DFT code, 3 runs (27 to 83 atoms): 43 to 355 s each on 16 vCPUs (AMD EPYC, Intel Xeon).", "r²SCAN+rVV10 single point of a slab in our DFT code, 3 runs (27 to 83 atoms): 44 to 373 s each on 16 vCPUs (Intel Xeon)."]}